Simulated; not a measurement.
{"material": "P6₃/mmc MoTe₂(0001) on I-42d CuBSe₂(110)", "family": "junctions of semiconductors and insulators", "design": {"substrate": "CuBSe2", "film": "MoTe2", "fit": 1}, "method": "One abrupt interface between two stoichiometric slabs in vacuum, at 0 K, with the film strained to the substrate. Indices are on the axes of each space group's standard setting. Each crystal was relaxed beforehand in r²SCAN+rVV10 in VASP. The learned potential PET-MAD ranked its faces and endings, and with D3 chose the arrangement, and but for magnetic metals and some other magnets set the film's thinning and inner displacements and each slab's far face, which DFT holds as they are. r²SCAN+rVV10 in our DFT code (PAW, 480 eV, dipole correction) relaxed up to 6 Å on each side of the interface, and the same atoms of each slab alone, for up to three pairs of endings. The values are those of the pair with the highest work of separation less the cost of its two cuts, which is the potential's less what the bare slabs gain in DFT. Band edges are those of the unstrained bulk crystals in HSE06, plus any spin–orbit shift from r²SCAN in VASP, lined up by the atoms' potentials in each slab's middle, and followed to the interface along any field there.", "check_against_measurements": {"summary": "The valence offsets were compared with published measurements on 103 pairs, whatever face was measured, and the conduction offsets on 40, many of them derived from measured gaps. They were 0.91 and 0.93 eV off (root mean square). Half of the valence offsets were within 0.38 eV, but 19 missed by over 1 eV, and the worst by 3.9 eV. Sorted afterwards, those with a face that is said to be made neutral by a partly filled plane, or with a warning of a field, did no better than predicting no change, and those with a gap of over 6 eV were about 1.2 eV off. The work and the dipole are unchecked. About a fifth of the library was added after this comparison: most of its magnets, ordered alloys and semimetals, every crystal of over 24 atoms, and those with Pr, Nd or a noble gas.", "properties": {"valence offset": {"bar": "missed, with a mean error in a change of 0.92 eV, against a bar of 0.35 and 1.76 for predicting no change", "least_change_taken_as_resolved": "0.95 eV"}, "conduction offset": {"bar": "missed, with a mean error in a change of 0.70 eV, against a bar of 0.35 and 1.42 for predicting no change", "least_change_taken_as_resolved": "0.95 eV"}}}, "known_limit": "Our DFT code often warns that a k-mesh, which is shifted off Γ, lacks the crystal's symmetry. For 107 bulk crystals with that warning, the HSE06 gaps were within 0.1 eV of VASP's. Its effect on the slabs is untested.", "warnings": ["Nothing tests how far the two crystals would react in time, or whether this interface could be grown. Other faces, endings or oxygen contents can give very different values."], "substrate": {"formula": "CuBSe2", "space_group": "I-42d", "lattice_lengths_A": [5.273, 5.273, 9.643], "face": "(110)", "cells_in_the_ending": 1, "outer_planes_before_relaxing": "CuBSe, Se at 0.3 Å, CuBSe at 2.0 Å, Se at 2.2 Å", "on_the_relaxed_bare_face": "each element's outermost atom lies at a depth of 0.0 Å for Se, 0.9 Å for Cu and 1.1 Å for B", "hse06_gap_eV": 2.34, "r2scan_rvv10_gap_without_spin_orbit_coupling_eV": 1.66, "spin_orbit_coupling_included": true, "bare_ionisation_energy_eV": 5.45, "bare_electron_affinity_eV": 3.1}, "film": {"formula": "MoTe2", "space_group": "P6_3/mmc", "lattice_lengths_A": [3.546, 3.546, 14.239], "face": "(0001)", "cells_in_the_ending": 1, "outer_planes_before_relaxing": "Te, Mo at 1.8 Å", "on_the_relaxed_bare_face": "each element's outermost atom lies at a depth of 0.0 Å for Te and 1.8 Å for Mo", "note": "The lattice lengths are the unstrained crystal's, and the bare levels the strained film's.", "hse06_gap_eV": 1.21, "r2scan_rvv10_gap_without_spin_orbit_coupling_eV": 0.9, "spin_orbit_coupling_included": true, "bare_ionisation_energy_eV": 5.02, "bare_electron_affinity_eV": 3.81}, "fit": "7 cells of MoTe₂(0001) on 2 of CuBSe₂(110), with [1-100] along [1-11], in 71.9 Å² and 164 atoms; the film is strained by −0.8% and −4.9% in the plane and +2.5% along its normal", "values": {"valence_offset_eV": 0.48, "conduction_offset_eV": -0.65, "work_of_separation_J_per_m2": 0.26, "shortest_distance_across_A": 3.52, "interface_dipole_eV": 0.06, "alignment": "straddling (type I), with the lower conduction edge in MoTe₂ and the higher valence edge in MoTe₂"}, "standard_errors": {}, "definitions": {"valence_offset_eV": "The film's valence edge less the substrate's.", "conduction_offset_eV": "The film's conduction edge less the substrate's.", "work_of_separation_J_per_m2": "The energy to part the interface into two relaxed slabs, with the film still strained.", "shortest_distance_across_A": "The shortest distance between an atom of the substrate and one of the film.", "interface_dipole_eV": "How far joining raises the film's levels against the substrate's, from where a common vacuum level puts them."}, "search": ["the learned potential PET-MAD, with D3's dispersion, relaxed 32 placings, and has a work of separation of 0.30 J/m² for this one", "CuBSe₂ ends, before relaxing and in one cell of its face, in CuBSe, Se at 0.3 Å, CuBSe at 2.0 Å, Se at 2.2 Å", "MoTe₂ ends, before relaxing and in one cell of its face, in Te, Mo at 1.8 Å"], "other_endings": [], "bonding": "shortest distance across 3.52 Å (Te–Se, the film's atom first); contacts within 1.17 times their covalent radii and 0.7 Å of both atoms' shortest: none", "structure": {"cell_A": [[6.095, 0.0, 0.0], [3.029, 11.799, 0.0], [0.0, 0.0, 60.48]], "symbols": "Se Cu B Se Se Cu B Se Se Cu B Se Se Cu B Se Se Cu B Se Se Cu B Se Se Cu B Se Se Cu B Se Se Cu B Se Se Cu B Se Se Cu B Se Se Cu B Se Se Cu B Se Se Cu B Se Se Cu B Se Se Cu B Se Se Cu B Se Se Cu B Se Se Cu B Se Se Cu B Se Te Mo Te Te Mo Te Te Mo Te Te Mo Te Te Mo Te Te Mo Te Te Mo Te Te Mo Te Te Mo Te Te Mo Te Te Mo Te Te Mo Te Te Mo Te Te Mo Te Te Mo Te Te Mo Te Te Mo Te Te Mo Te Te Mo Te Te Mo Te Te Mo Te Te Mo Te Te Mo Te Te Mo Te Te Mo Te Te Mo Te Te Mo Te Te Mo Te", "substrate_atoms": 80, "positions_from_the_learned_potential_A": [[5.23, 0.95, 7.1], [6.46, 11.61, 8.03], [5.56, 2.56, 8.1], [1.32, 3.39, 7.76], [4.34, 3.62, 9.3], [5.97, 0.22, 9.27], [2.36, 2.94, 9.48], [2.18, 0.87, 9.68], [1.47, 3.82, 11.18], [5.36, 2.96, 11.36], [6.07, 11.79, 11.36], [5.03, 0.61, 11.49], [1.99, 0.6, 13.04], [2.28, 2.95, 13.21], [6.1, 0.0, 13.21], [4.48, 3.82, 13.38], [5.25, 0.87, 14.9], [3.05, 0.0, 15.07], [5.33, 2.95, 15.07], [1.22, 3.55, 15.24], [4.27, 3.55, 16.76], [6.1, 0.0, 16.94], [2.28, 2.95, 16.94], [2.2, 0.87, 17.11], [1.43, 3.82, 18.63], [5.33, 2.95, 18.8], [3.05, 0.0, 18.8], [5.04, 0.6, 18.97], [1.97, 0.61, 20.51], [2.3, 2.96, 20.67], [9.11, 11.79, 20.65], [4.5, 3.82, 20.83], [5.23, 0.87, 22.32], [2.91, 0.28, 22.72], [5.41, 2.94, 22.52], [1.27, 3.64, 22.72], [4.35, 3.36, 24.25], [3.33, 11.59, 24.02], [2.5, 2.55, 23.87], [2.14, 0.94, 24.87], [3.7, 6.85, 7.1], [1.89, 5.71, 8.03], [4.03, 8.46, 8.1], [5.88, 9.29, 7.76], [2.8, 9.52, 9.3], [4.43, 6.12, 9.27], [6.92, 8.84, 9.48], [6.74, 6.77, 9.68], [6.03, 9.72, 11.18], [3.83, 8.86, 11.36], [7.6, 5.89, 11.36], [3.5, 6.51, 11.49], [6.55, 6.5, 13.04], [6.84, 8.85, 13.21], [4.56, 5.9, 13.21], [2.95, 9.72, 13.38], [3.71, 6.77, 14.9], [7.61, 5.9, 15.07], [3.8, 8.85, 15.07], [5.78, 9.45, 15.24], [2.74, 9.45, 16.76], [4.56, 5.9, 16.94], [6.84, 8.85, 16.94], [6.76, 6.77, 17.11], [6.0, 9.72, 18.63], [3.8, 8.85, 18.8], [7.61, 5.9, 18.8], [3.5, 6.5, 18.97], [6.53, 6.51, 20.51], [6.86, 8.86, 20.66], [4.55, 5.89, 20.65], [2.97, 9.71, 20.83], [3.7, 6.77, 22.33], [7.48, 6.18, 22.73], [3.87, 8.84, 22.52], [5.83, 9.55, 22.71], [2.81, 9.27, 24.25], [4.87, 5.69, 24.04], [7.05, 8.46, 23.85], [6.7, 6.85, 24.87], [5.82, 3.72, 53.38], [0.76, 2.03, 51.55], [5.82, 3.72, 49.72], [0.79, 2.04, 46.18], [5.85, 3.72, 44.35], [0.78, 2.04, 42.52], [5.84, 3.72, 38.89], [0.78, 2.03, 37.05], [5.84, 3.72, 35.22], [0.82, 2.03, 31.71], [5.87, 3.71, 29.88], [0.82, 2.04, 28.05], [2.77, 5.4, 53.38], [3.8, 3.72, 51.55], [2.77, 5.4, 49.72], [3.83, 3.72, 46.18], [2.8, 5.41, 44.35], [3.83, 3.72, 42.52], [2.79, 5.41, 38.89], [3.83, 3.72, 37.05], [2.79, 5.41, 35.22], [3.86, 3.72, 31.7], [2.84, 5.41, 29.86], [3.86, 3.72, 28.03], [2.77, 8.77, 53.38], [3.8, 7.09, 51.55], [2.76, 8.77, 49.72], [3.82, 7.09, 46.18], [2.79, 8.78, 44.35], [3.82, 7.1, 42.52], [2.79, 8.78, 38.89], [3.82, 7.09, 37.05], [2.79, 8.78, 35.22], [3.87, 7.1, 31.68], [2.84, 8.78, 29.85], [3.86, 7.09, 28.0], [5.82, 7.09, 53.38], [6.85, 5.4, 51.55], [5.82, 7.09, 49.72], [6.88, 5.41, 46.18], [5.84, 7.1, 44.35], [6.87, 5.41, 42.52], [5.84, 7.09, 38.89], [6.87, 5.41, 37.05], [5.84, 7.09, 35.22], [6.91, 5.42, 31.69], [5.87, 7.09, 29.85], [6.91, 5.38, 28.05], [5.83, 0.35, 53.38], [3.79, 10.46, 51.55], [5.83, 0.35, 49.72], [3.82, 10.47, 46.18], [5.85, 0.35, 44.35], [3.82, 10.47, 42.52], [5.85, 0.35, 38.89], [3.81, 10.46, 37.05], [5.85, 0.35, 35.22], [3.86, 10.45, 31.69], [5.89, 0.35, 29.87], [3.87, 10.47, 28.02], [5.81, 10.46, 53.38], [6.84, 8.77, 51.55], [5.81, 10.46, 49.72], [6.87, 8.78, 46.18], [5.84, 10.47, 44.35], [6.87, 8.78, 42.52], [5.83, 10.46, 38.89], [6.87, 8.78, 37.05], [5.83, 10.46, 35.22], [6.92, 8.77, 31.68], [5.88, 10.47, 29.86], [6.91, 8.79, 28.02], [2.78, 2.03, 53.38], [3.81, 0.35, 51.55], [2.78, 2.03, 49.72], [3.84, 0.35, 46.18], [2.8, 2.04, 44.35], [3.84, 0.35, 42.52], [2.8, 2.03, 38.89], [3.83, 0.35, 37.05], [2.8, 2.04, 35.22], [3.88, 0.35, 31.7], [2.84, 2.04, 29.87], [3.89, 0.35, 28.04]], "relaxed_positions_A": [[5.23, 0.95, 7.1], [6.46, 11.61, 8.03], [5.56, 2.56, 8.1], [1.32, 3.39, 7.76], [4.34, 3.62, 9.3], [5.97, 0.22, 9.27], [2.36, 2.94, 9.48], [2.18, 0.87, 9.68], [1.47, 3.82, 11.18], [5.36, 2.96, 11.36], [6.07, 11.79, 11.36], [5.03, 0.61, 11.49], [1.99, 0.6, 13.04], [2.28, 2.95, 13.21], [6.1, 0.0, 13.21], [4.48, 3.82, 13.38], [5.25, 0.87, 14.9], [3.05, 0.0, 15.07], [5.33, 2.95, 15.07], [1.22, 3.55, 15.24], [4.27, 3.55, 16.76], [6.1, 0.0, 16.94], [2.28, 2.95, 16.94], [2.2, 0.87, 17.11], [1.43, 3.82, 18.63], [5.33, 2.95, 18.8], [3.05, 0.0, 18.8], [5.04, 0.6, 18.97], [1.98, 0.6, 20.51], [2.3, 2.96, 20.66], [9.11, 11.78, 20.65], [4.5, 3.82, 20.83], [5.24, 0.88, 22.31], [2.92, 0.32, 22.76], [5.41, 2.95, 22.51], [1.27, 3.65, 22.7], [4.35, 3.34, 24.23], [3.31, 11.58, 24.04], [2.51, 2.49, 23.8], [2.11, 0.94, 24.89], [3.7, 6.85, 7.1], [1.89, 5.71, 8.03], [4.03, 8.46, 8.1], [5.88, 9.29, 7.76], [2.8, 9.52, 9.3], [4.43, 6.12, 9.27], [6.92, 8.84, 9.48], [6.74, 6.77, 9.68], [6.03, 9.72, 11.18], [3.83, 8.86, 11.36], [7.6, 5.89, 11.36], [3.5, 6.51, 11.49], [6.55, 6.5, 13.04], [6.84, 8.85, 13.21], [4.56, 5.9, 13.21], [2.95, 9.72, 13.38], [3.71, 6.77, 14.9], [7.61, 5.9, 15.07], [3.8, 8.85, 15.07], [5.78, 9.45, 15.24], [2.74, 9.45, 16.76], [4.56, 5.9, 16.94], [6.84, 8.85, 16.94], [6.76, 6.77, 17.11], [6.0, 9.72, 18.63], [3.8, 8.85, 18.8], [7.61, 5.9, 18.8], [3.5, 6.5, 18.97], [6.54, 6.5, 20.51], [6.85, 8.86, 20.67], [4.55, 5.88, 20.65], [2.96, 9.71, 20.83], [3.71, 6.77, 22.33], [7.49, 6.2, 22.75], [3.87, 8.85, 22.52], [5.82, 9.56, 22.7], [2.8, 9.25, 24.24], [4.86, 5.67, 24.05], [7.06, 8.41, 23.8], [6.7, 6.85, 24.88], [5.86, 3.71, 53.4], [0.79, 2.03, 51.57], [5.85, 3.71, 49.74], [0.82, 2.03, 46.2], [5.88, 3.72, 44.37], [0.82, 2.03, 42.54], [5.88, 3.72, 38.91], [0.81, 2.03, 37.08], [5.88, 3.72, 35.24], [0.83, 2.03, 31.73], [5.87, 3.71, 29.91], [0.82, 2.04, 28.08], [2.81, 5.4, 53.4], [3.84, 3.71, 51.57], [2.8, 5.4, 49.74], [3.86, 3.72, 46.2], [2.83, 5.41, 44.37], [3.86, 3.72, 42.54], [2.82, 5.4, 38.91], [3.86, 3.72, 37.08], [2.83, 5.4, 35.24], [3.86, 3.72, 31.73], [2.84, 5.4, 29.88], [3.86, 3.71, 28.06], [2.8, 8.77, 53.4], [3.83, 7.08, 51.57], [2.8, 8.77, 49.74], [3.86, 7.09, 46.2], [2.82, 8.78, 44.37], [3.86, 7.09, 42.54], [2.82, 8.77, 38.91], [3.85, 7.09, 37.08], [2.82, 8.77, 35.24], [3.87, 7.09, 31.71], [2.84, 8.77, 29.87], [3.86, 7.08, 28.03], [5.85, 7.08, 53.4], [6.88, 5.4, 51.57], [5.85, 7.08, 49.74], [6.91, 5.4, 46.2], [5.87, 7.09, 44.37], [6.91, 5.41, 42.54], [5.87, 7.09, 38.91], [6.9, 5.4, 37.08], [5.87, 7.09, 35.24], [6.91, 5.41, 31.71], [5.87, 7.09, 29.87], [6.91, 5.38, 28.07], [5.86, 0.34, 53.4], [3.83, 10.45, 51.57], [5.86, 0.34, 49.74], [3.85, 10.46, 46.2], [5.89, 0.35, 44.37], [3.85, 10.46, 42.54], [5.88, 0.34, 38.91], [3.85, 10.46, 37.08], [5.88, 0.35, 35.24], [3.86, 10.45, 31.72], [5.9, 0.34, 29.9], [3.87, 10.47, 28.05], [5.85, 10.45, 53.4], [6.88, 8.77, 51.57], [5.84, 10.45, 49.74], [6.9, 8.78, 46.2], [5.87, 10.46, 44.37], [6.9, 8.78, 42.54], [5.86, 10.46, 38.91], [6.9, 8.77, 37.08], [5.87, 10.46, 35.24], [6.92, 8.77, 31.7], [5.87, 10.46, 29.89], [6.91, 8.79, 28.05], [2.81, 2.03, 53.4], [3.84, 0.34, 51.57], [2.81, 2.03, 49.74], [3.87, 0.35, 46.2], [2.84, 2.03, 44.37], [3.87, 0.35, 42.54], [2.83, 2.03, 38.91], [3.86, 0.34, 37.08], [2.83, 2.03, 35.24], [3.88, 0.34, 31.72], [2.84, 2.03, 29.89], [3.9, 0.35, 28.07]], "largest_force_eV_per_A": 0.045}, "run_times": ["structure search with the learned potential PET-MAD and D3 (164 atoms): 329 s on 16 vCPUs (AMD EPYC).", "r²SCAN+rVV10 potentials and edges of a bulk crystal in our DFT code, 2 runs (6 to 8 atoms): 4 to 9 s each on 16 vCPUs (AMD EPYC).", "HSE06 band edges of a bulk crystal in our DFT code, 2 runs (6 to 8 atoms): 15 to 31 s each on 16 vCPUs (AMD EPYC, Intel Xeon).", "r²SCAN+rVV10 relaxation of a slab in our DFT code, 3 runs (80 to 164 atoms): 79 to 743 s each on 16 vCPUs (AMD EPYC).", "r²SCAN+rVV10 single point of a slab in our DFT code, 3 runs (80 to 164 atoms): 56 to 297 s each on 16 vCPUs (AMD EPYC)."]}